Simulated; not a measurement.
{"series": "Thermal ALD from Cu(hfac)(cod) and AlH(CH3)2", "what_changes": "the film or its face", "about": "These values are gathered from the members' own records, and the series may have further members that aren't given here. A pair of members is compared in the methods that have both. The methods disagree on it if two put it in opposite orders, each by more than any stated margin, and it's otherwise too close to tell if one is within that margin. Signs are counted likewise. A percentage is null where the mean size is within the margin. Agreement between methods doesn't show that they're right.", "quantities": [{"quantity": "the lowest temperature at which one dose of the precursor by itself leaves a C atom a nm² in broken ligands, in K", "methods_and_checks": ["Our own mean-field simulations of thermal ALD on one face of the film, every 25 °C from 50 to 650 °C, with rate constants from plane-wave DFT: rev-vdW-DF2's structures and vibrations, and each functional's single points. Doses are 10 Pa of the precursor for 2 s and 100 Pa of each co-reactant for 10 s. optB88-vdW is close kin to rev-vdW-DF2, and RPBE has no dispersion, which can give a molecule a false barrier to landing. The model has only the film's own surface and buries free carbon only where a quantity says so, so it can miss the decomposition that ends a real window. It assumes that by-products never return, so that an uphill cycle can run, that a dose of Si or B limits itself, and that just one layer of a compound film can react in a cycle, and mixes freely. It also assumes that H and a co-reactant's own species don't crowd the precursor's, though in DFT's layers they do. Many windows rest on that, so a note gives rev-vdW-DF2's value with shared crowding where it differs. Each cycle has its own list of steps, whose choice can change a carbon-bearing precursor's growth hundreds of times, and decide whether there is any. A full layer can jam, since a step's products need their whole size in it, which can give a false lack of growth. Growth can be very sensitive to those sizes: making one residue 7% smaller cut one cycle's a hundredfold, and giving fragments that differ only in H their own sizes, in place of one, moved some onsets by over 200 K, in several functionals alike. Growth counts as the film's where it's near its composition, the precursor doesn't go on depositing with its residues, and no one foreign solid stays favoured, with over one atom a nm² of its foreign elements on the face, through all the doses (in unlimited growth, the precursor's) of the last cycle, or of most of the last ones where they swing. One usually is after some dose, so a real film may be impure. Growth doesn't count as self-limited where a longer dose of the precursor, or of a co-reactant with Al or Zn, was found to raise the deposit steeply, to several layers. All four functionals put every checked deposition from a halide, a carbonyl or RuO4 too far uphill, by about half of its enthalpy's mean size, so a lack of growth, or etching, may be false even where they agree. This model missed our pass mark against published processes (70% of each outcome right, and temperatures within 50 K, better than guessing their median and 75% in order). So did an earlier version, whose cases guided its changes. It ran at its own doses, on flat faces, and is fitted to no case, but wasn't built blind to any. Growth counted, self-limited or not, at any temperature that the paper tried, unless one foreign solid stayed favoured. The figures are rev-vdW-DF2's. Its new cases are too few for a pass. Of 6 processes that grew the metal, it grew it in 3, but all of those are just old cases with one more dose. In 6 that grew an oxide or a nitride, it grew no metal, but nothing else either. For 7 precursors, its temperatures of decomposition were a mean 219 K from the published ones (42% of the absolute temperature; +162 K with its sign), or 120 K (23%; +40 K) if their carbon can become graphite, against 85 K for guessing their median. Many of the published ones are only upper bounds, and one is disputed. On the old cases, which are no test of the changes, it grew the metal in 19 of the 24 that did (RPBE in 4, and rev-vdW-DF2 in 2 if every adsorbate crowds every other), and wrongly in 3 of the 11 that didn't. It was off by 78 K (16%; +58 K) in 18 lowest reported temperatures of growth, against 47 K for guessing, and by 267 K (50%; +255 K) in 8 of decomposition, or 126 K (24%; +37 K) with graphite, against 86 K. Temperatures outside 50 to 650 °C count as those ends, and without graphite 9 of the 15 precursors didn't decompose below 650 °C. Most of the processes that grew the metal burn the ligands of Ru, Rh or Ir, and none confirms the model's growth from a chloride, or of a silicide or an aluminide. The model also missed our pass mark on published processes for Co, Cu, Ni, Pt, W and four nitrides, with no silicide or aluminide among them. They were listed beforehand, but the model was then changed after runs on closely related cycles, and a few weren't calculated. In rev-vdW-DF2 it grew the metal in 13 of 15 that did (7 if every adsorbate crowds every other, and 4 in RPBE), though two of those were only a Cu precursor's own decomposition. The count stayed at 13 until more of nitrogen's steps were added, which made it 14, but that came after these results had been seen, so the gain is no test. It grew the metal in just 2 of 12 more that had been set aside as poorer tests. It grew a conducting nitride in 2 of 10 that did, and only from 450 °C. Of 28 that gave an oxide, another nitride or nothing, it wrongly grew the conductor in 11 (4 with that crowding), and nothing in 14. With O₂ or O₃ as the only co-reactant, all 12 processes of Co, Cu, Ni and W really gave oxides, but it gave the metal in 7. It was off by a mean 122 K (23% of the absolute temperature; +89 K with its sign) in 11 lowest reported temperatures of growth, most of all on the nitrides, against 79 K for guessing their median. In 11 temperatures of decomposition, many only bounds and none on Cu or Ni, it was off by 264 K (51%; +264 K), or 135 K (26%; +84 K) with graphite, against 66 K. Those figures count as 650 °C the 2 that didn't grow below that, and the 7 that didn't decompose (1 with graphite)."], "members": [{"member": "η₂-CuAl(001)", "note": "Perhaps lower in rev-vdW-DF2, r²SCAN+rVV10, optB88-vdW and RPBE. As the precursor lands, a ligand already lets go of much of its hold on the metal, so its binding includes that, and its first barriers aren't those of the whole molecule. Whether a search finds such a form is partly chance, and can make similar precursors' binding differ by over 2 eV. The precursor's carbon has no sink in the model's main runs, so any that stays shuts the face, and limits the growth by assumption. A lack of deposition by the precursor alone, or a window's upper end, is therefore no sign that it's stable. In the other limit, if its carbon can also become graphite with no barrier, which may be too easy, the precursor alone still stops up to 650 °C in rev-vdW-DF2. Other residues, or fragments that don't reach bare C, can still shut the face, so that is no sign of stability either. Near or below the simulated amounts of F* and O*, DFT's layers rebuild the face or react, so their saturation is unsure, and a real face may go on reacting.", "rev-vdW-DF2": 323.0, "r²SCAN+rVV10": 323.0, "optB88-vdW": 323.0, "RPBE": 323.0}, {"member": "θ-CuAl₂(001)", "note": "Perhaps lower in rev-vdW-DF2, r²SCAN+rVV10, optB88-vdW and RPBE. As the precursor lands, a ligand already lets go of much of its hold on the metal, so its binding includes that, and its first barriers aren't those of the whole molecule. Whether a search finds such a form is partly chance, and can make similar precursors' binding differ by over 2 eV. The precursor's carbon has no sink in the model's main runs, so any that stays shuts the face, and limits the growth by assumption. A lack of deposition by the precursor alone, or a window's upper end, is therefore no sign that it's stable. In the other limit, if its carbon can also become graphite with no barrier, which may be too easy, the precursor alone still stops up to 650 °C in rev-vdW-DF2. Other residues, or fragments that don't reach bare C, can still shut the face, so that is no sign of stability either. Near or below the simulated amounts of F* and O*, DFT's layers rebuild the face or react, so their saturation is unsure, and a real face may go on reacting.", "rev-vdW-DF2": 323.0, "r²SCAN+rVV10": 323.0, "optB88-vdW": 323.0, "RPBE": 323.0}, {"member": "θ-CuAl₂(101)", "note": "Perhaps lower in rev-vdW-DF2, r²SCAN+rVV10, optB88-vdW and RPBE. As the precursor lands, a ligand already lets go of much of its hold on the metal, so its binding includes that, and its first barriers aren't those of the whole molecule. Whether a search finds such a form is partly chance, and can make similar precursors' binding differ by over 2 eV. The precursor's carbon has no sink in the model's main runs, so any that stays shuts the face, and limits the growth by assumption. A lack of deposition by the precursor alone, or a window's upper end, is therefore no sign that it's stable. In the other limit, if its carbon can also become graphite with no barrier, which may be too easy, the precursor alone still stops up to 650 °C in rev-vdW-DF2. Other residues, or fragments that don't reach bare C, can still shut the face, so that is no sign of stability either. Near or below the simulated amounts of F* and O*, DFT's layers rebuild the face or react, so their saturation is unsure, and a real face may go on reacting.", "rev-vdW-DF2": 323.0, "r²SCAN+rVV10": 323.0, "optB88-vdW": 323.0, "RPBE": 323.0}], "agreement": {"margin": 25.0, "all methods but RPBE": {"on_each_member's_sign": {"agree": 3, "disagree": 0}, "on_each_pair's_order": {"agree": 0, "disagree": 0, "too_close_to_tell": 3}}, "all methods": {"on_each_member's_sign": {"agree": 3, "disagree": 0}, "on_each_pair's_order": {"agree": 0, "disagree": 0, "too_close_to_tell": 3}}, "r²SCAN+rVV10 against rev-vdW-DF2": {"on_each_member's_sign": {"agree": 3, "disagree": 0}, "on_each_pair's_order": {"agree": 0, "disagree": 0, "too_close_to_tell": 3}, "mean_difference": 0.0, "mean_absolute_difference_as_percent_of_the_mean_size": 0.0, "mean_absolute_difference_in_changes_between_members_as_percent_of_their_mean_size": null}, "optB88-vdW against rev-vdW-DF2": {"on_each_member's_sign": {"agree": 3, "disagree": 0}, "on_each_pair's_order": {"agree": 0, "disagree": 0, "too_close_to_tell": 3}, "mean_difference": 0.0, "mean_absolute_difference_as_percent_of_the_mean_size": 0.0, "mean_absolute_difference_in_changes_between_members_as_percent_of_their_mean_size": null}, "RPBE against rev-vdW-DF2": {"on_each_member's_sign": {"agree": 3, "disagree": 0}, "on_each_pair's_order": {"agree": 0, "disagree": 0, "too_close_to_tell": 3}, "mean_difference": 0.0, "mean_absolute_difference_as_percent_of_the_mean_size": 0.0, "mean_absolute_difference_in_changes_between_members_as_percent_of_their_mean_size": null}}}, {"quantity": "the width of the film's window of self-limited growth up to 400 °C, in K (25 for each temperature in it)", "methods_and_checks": ["Our own mean-field simulations of thermal ALD on one face of the film, every 25 °C from 50 to 650 °C, with rate constants from plane-wave DFT: rev-vdW-DF2's structures and vibrations, and each functional's single points. Doses are 10 Pa of the precursor for 2 s and 100 Pa of each co-reactant for 10 s. optB88-vdW is close kin to rev-vdW-DF2, and RPBE has no dispersion, which can give a molecule a false barrier to landing. The model has only the film's own surface and buries free carbon only where a quantity says so, so it can miss the decomposition that ends a real window. It assumes that by-products never return, so that an uphill cycle can run, that a dose of Si or B limits itself, and that just one layer of a compound film can react in a cycle, and mixes freely. It also assumes that H and a co-reactant's own species don't crowd the precursor's, though in DFT's layers they do. Many windows rest on that, so a note gives rev-vdW-DF2's value with shared crowding where it differs. Each cycle has its own list of steps, whose choice can change a carbon-bearing precursor's growth hundreds of times, and decide whether there is any. A full layer can jam, since a step's products need their whole size in it, which can give a false lack of growth. Growth can be very sensitive to those sizes: making one residue 7% smaller cut one cycle's a hundredfold, and giving fragments that differ only in H their own sizes, in place of one, moved some onsets by over 200 K, in several functionals alike. Growth counts as the film's where it's near its composition, the precursor doesn't go on depositing with its residues, and no one foreign solid stays favoured, with over one atom a nm² of its foreign elements on the face, through all the doses (in unlimited growth, the precursor's) of the last cycle, or of most of the last ones where they swing. One usually is after some dose, so a real film may be impure. Growth doesn't count as self-limited where a longer dose of the precursor, or of a co-reactant with Al or Zn, was found to raise the deposit steeply, to several layers. All four functionals put every checked deposition from a halide, a carbonyl or RuO4 too far uphill, by about half of its enthalpy's mean size, so a lack of growth, or etching, may be false even where they agree. This model missed our pass mark against published processes (70% of each outcome right, and temperatures within 50 K, better than guessing their median and 75% in order). So did an earlier version, whose cases guided its changes. It ran at its own doses, on flat faces, and is fitted to no case, but wasn't built blind to any. Growth counted, self-limited or not, at any temperature that the paper tried, unless one foreign solid stayed favoured. The figures are rev-vdW-DF2's. Its new cases are too few for a pass. Of 6 processes that grew the metal, it grew it in 3, but all of those are just old cases with one more dose. In 6 that grew an oxide or a nitride, it grew no metal, but nothing else either. For 7 precursors, its temperatures of decomposition were a mean 219 K from the published ones (42% of the absolute temperature; +162 K with its sign), or 120 K (23%; +40 K) if their carbon can become graphite, against 85 K for guessing their median. Many of the published ones are only upper bounds, and one is disputed. On the old cases, which are no test of the changes, it grew the metal in 19 of the 24 that did (RPBE in 4, and rev-vdW-DF2 in 2 if every adsorbate crowds every other), and wrongly in 3 of the 11 that didn't. It was off by 78 K (16%; +58 K) in 18 lowest reported temperatures of growth, against 47 K for guessing, and by 267 K (50%; +255 K) in 8 of decomposition, or 126 K (24%; +37 K) with graphite, against 86 K. Temperatures outside 50 to 650 °C count as those ends, and without graphite 9 of the 15 precursors didn't decompose below 650 °C. Most of the processes that grew the metal burn the ligands of Ru, Rh or Ir, and none confirms the model's growth from a chloride, or of a silicide or an aluminide. The model also missed our pass mark on published processes for Co, Cu, Ni, Pt, W and four nitrides, with no silicide or aluminide among them. They were listed beforehand, but the model was then changed after runs on closely related cycles, and a few weren't calculated. In rev-vdW-DF2 it grew the metal in 13 of 15 that did (7 if every adsorbate crowds every other, and 4 in RPBE), though two of those were only a Cu precursor's own decomposition. The count stayed at 13 until more of nitrogen's steps were added, which made it 14, but that came after these results had been seen, so the gain is no test. It grew the metal in just 2 of 12 more that had been set aside as poorer tests. It grew a conducting nitride in 2 of 10 that did, and only from 450 °C. Of 28 that gave an oxide, another nitride or nothing, it wrongly grew the conductor in 11 (4 with that crowding), and nothing in 14. With O₂ or O₃ as the only co-reactant, all 12 processes of Co, Cu, Ni and W really gave oxides, but it gave the metal in 7. It was off by a mean 122 K (23% of the absolute temperature; +89 K with its sign) in 11 lowest reported temperatures of growth, most of all on the nitrides, against 79 K for guessing their median. In 11 temperatures of decomposition, many only bounds and none on Cu or Ni, it was off by 264 K (51%; +264 K), or 135 K (26%; +84 K) with graphite, against 66 K. Those figures count as 650 °C the 2 that didn't grow below that, and the 7 that didn't decompose (1 with graphite)."], "members": [{"member": "η₂-CuAl(001)", "note": "As the precursor lands, a ligand already lets go of much of its hold on the metal, so its binding includes that, and its first barriers aren't those of the whole molecule. Whether a search finds such a form is partly chance, and can make similar precursors' binding differ by over 2 eV. The precursor's carbon has no sink in the model's main runs, so any that stays shuts the face, and limits the growth by assumption. A lack of deposition by the precursor alone, or a window's upper end, is therefore no sign that it's stable. In the other limit, if its carbon can also become graphite with no barrier, which may be too easy, the precursor alone still stops up to 650 °C in rev-vdW-DF2. Other residues, or fragments that don't reach bare C, can still shut the face, so that is no sign of stability either. No calculated solid limits how fast AlH3 can leave, so that volatility is assumed. Near or below the simulated amounts of F* and O*, DFT's layers rebuild the face or react, so their saturation is unsure, and a real face may go on reacting.", "rev-vdW-DF2": 0.0, "r²SCAN+rVV10": 0.0, "optB88-vdW": 0.0, "RPBE": 0.0}, {"member": "θ-CuAl₂(001)", "note": "As the precursor lands, a ligand already lets go of much of its hold on the metal, so its binding includes that, and its first barriers aren't those of the whole molecule. Whether a search finds such a form is partly chance, and can make similar precursors' binding differ by over 2 eV. The precursor's carbon has no sink in the model's main runs, so any that stays shuts the face, and limits the growth by assumption. A lack of deposition by the precursor alone, or a window's upper end, is therefore no sign that it's stable. In the other limit, if its carbon can also become graphite with no barrier, which may be too easy, the precursor alone still stops up to 650 °C in rev-vdW-DF2. Other residues, or fragments that don't reach bare C, can still shut the face, so that is no sign of stability either. No calculated solid limits how fast AlH3 can leave, so that volatility is assumed. At 125 °C in optB88-vdW, where no growth is given, Cu starts to deposit within 200 more cycles, though perhaps not as the pure film. A functional was run so long at one temperature at most, so growth may start late at others too. Near or below the simulated amounts of F* and O*, DFT's layers rebuild the face or react, so their saturation is unsure, and a real face may go on reacting.", "rev-vdW-DF2": 0.0, "r²SCAN+rVV10": 0.0, "optB88-vdW": 0.0, "RPBE": 0.0}, {"member": "θ-CuAl₂(101)", "note": "As the precursor lands, a ligand already lets go of much of its hold on the metal, so its binding includes that, and its first barriers aren't those of the whole molecule. Whether a search finds such a form is partly chance, and can make similar precursors' binding differ by over 2 eV. The precursor's carbon has no sink in the model's main runs, so any that stays shuts the face, and limits the growth by assumption. A lack of deposition by the precursor alone, or a window's upper end, is therefore no sign that it's stable. In the other limit, if its carbon can also become graphite with no barrier, which may be too easy, the precursor alone still stops up to 650 °C in rev-vdW-DF2. Other residues, or fragments that don't reach bare C, can still shut the face, so that is no sign of stability either. Near or below the simulated amounts of F* and O*, DFT's layers rebuild the face or react, so their saturation is unsure, and a real face may go on reacting.", "rev-vdW-DF2": 0.0, "r²SCAN+rVV10": 0.0, "optB88-vdW": 0.0, "RPBE": 0.0}], "agreement": {"margin": 25.0, "all methods but RPBE": {"on_each_member's_sign": {"agree": 0, "disagree": 0, "too_close_to_tell": 3}, "on_each_pair's_order": {"agree": 0, "disagree": 0, "too_close_to_tell": 3}}, "all methods": {"on_each_member's_sign": {"agree": 0, "disagree": 0, "too_close_to_tell": 3}, "on_each_pair's_order": {"agree": 0, "disagree": 0, "too_close_to_tell": 3}}, "r²SCAN+rVV10 against rev-vdW-DF2": {"on_each_member's_sign": {"agree": 0, "disagree": 0, "too_close_to_tell": 3}, "on_each_pair's_order": {"agree": 0, "disagree": 0, "too_close_to_tell": 3}, "mean_difference": 0.0, "mean_absolute_difference_as_percent_of_the_mean_size": null, "mean_absolute_difference_in_changes_between_members_as_percent_of_their_mean_size": null}, "optB88-vdW against rev-vdW-DF2": {"on_each_member's_sign": {"agree": 0, "disagree": 0, "too_close_to_tell": 3}, "on_each_pair's_order": {"agree": 0, "disagree": 0, "too_close_to_tell": 3}, "mean_difference": 0.0, "mean_absolute_difference_as_percent_of_the_mean_size": null, "mean_absolute_difference_in_changes_between_members_as_percent_of_their_mean_size": null}, "RPBE against rev-vdW-DF2": {"on_each_member's_sign": {"agree": 0, "disagree": 0, "too_close_to_tell": 3}, "on_each_pair's_order": {"agree": 0, "disagree": 0, "too_close_to_tell": 3}, "mean_difference": 0.0, "mean_absolute_difference_as_percent_of_the_mean_size": null, "mean_absolute_difference_in_changes_between_members_as_percent_of_their_mean_size": null}}}]}